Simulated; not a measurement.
{"material": "amorphous Si₁₈Ga₇Se₅₆.₂Te₁₈.₈", "family": "chalcogenide glasses", "design": {"Ge": 0, "As": 0, "Sb": 0, "Si": 18, "Ga": 7, "chalcogens": {"Se": 75, "Te": 25}}, "nominal_atomic_percent": {"Si": 18, "Ga": 7, "Se": 56.25, "Te": 18.75}, "method": "One small cell of this glass, which a learned potential quenched from the melt. r²SCAN-D3 in the DFT code relaxed the atoms without spin, in a cell whose volume the potential had set, and HSE06 was run on the result. A gap lies between a cell's highest filled and lowest empty levels at Γ. The gap without tail states leaves about four orbitals per hundred atoms out of each band. The formation energy is from the elements' crystals, with no correction. The quench is many orders of magnitude faster than any real melt's, and the glass has no hydrogen or pores, so a deposited film may be denser or lighter. This composition may crystallise or unmix when it is really melted. In tests r²SCAN-D3 lowered the potential's resting cells by 20 to 75 meV/atom, so the potential's structures are approximate.", "check_against_measurements": "None of these values has been checked against measurements.", "atoms_in_the_cell": {"Ga": 6, "Se": 45, "Si": 14, "Te": 15}, "shows_crystalline_order": false, "formation_energy_ev_per_atom": -0.304, "r2scan_gap_ev": 0.741, "r2scan_gap_without_tail_states_ev": 1.53, "hse06_gap_ev": 1.158, "hse06_gap_without_tail_states_ev": 2.022, "relaxation": {"converged": true, "steps": 34, "energy_change_ev": -2.432, "largest_force_left_ev_per_angstrom": 0.046}, "structure_from_the_learned_potential": {"cubic_cell_side_angstrom": 13.786, "positions_angstrom": {"Ga": [[13.398, 0.116, 13.115], [0.575, 10.059, 8.738], [7.279, 8.046, 5.198], [8.276, 6.439, 0.654], [1.894, 11.716, 13.612], [12.944, 10.722, 11.493]], "Se": [[7.442, 6.983, 7.403], [12.592, 8.933, 3.148], [3.016, 1.873, 6.744], [3.2, 11.287, 1.841], [0.089, 12.12, 9.81], [9.408, 11.434, 7.315], [9.565, 1.339, 7.057], [7.209, 2.689, 4.399], [13.005, 3.252, 6.678], [8.892, 1.007, 0.525], [13.734, 5.291, 2.581], [12.537, 1.873, 0.751], [3.644, 4.442, 1.841], [1.52, 5.69, 12.933], [1.233, 7.524, 5.508], [7.102, 4.311, 0.931], [2.935, 12.218, 5.418], [9.93, 9.71, 0.801], [11.536, 0.314, 11.553], [10.698, 10.014, 10.951], [8.863, 12.712, 4.081], [1.923, 0.104, 12.673], [9.367, 8.989, 4.469], [12.302, 7.434, 13.363], [12.585, 9.706, 7.133], [2.262, 7.92, 2.064], [9.997, 3.671, 12.285], [6.009, 6.843, 3.566], [12.319, 13.403, 5.788], [13.201, 11.488, 0.05], [2.73, 9.532, 7.8], [0.613, 8.739, 10.946], [8.795, 7.078, 12.141], [6.146, 13.659, 6.876], [9.977, 4.585, 8.636], [8.821, 4.419, 4.952], [6.251, 10.229, 5.589], [4.739, 0.646, 3.45], [6.386, 2.45, 11.814], [10.074, 6.243, 2.283], [11.382, 6.387, 5.61], [6.731, 3.372, 7.966], [13.219, 6.398, 8.641], [2.766, 0.728, 8.851], [1.045, 0.49, 2.902]], "Si": [[4.257, 0.272, 5.645], [10.743, 1.706, 13.173], [13.049, 7.558, 6.681], [0.459, 7.376, 3.351], [7.375, 1.767, 6.478], [10.411, 8.577, 12.667], [10.027, 13.162, 5.98], [8.247, 4.883, 7.123], [8.414, 10.837, 5.34], [11.257, 8.005, 1.529], [2.924, 13.014, 3.265], [8.1, 2.89, 13.288], [1.85, 5.773, 1.41], [11.834, 5.073, 7.408]], "Te": [[3.051, 3.844, 4.329], [6.6, 9.909, 12.106], [2.74, 9.673, 12.12], [4.219, 6.794, 10.043], [4.408, 5.615, 5.923], [12.993, 12.567, 3.464], [4.045, 5.45, 12.461], [6.395, 9.986, 9.344], [3.106, 4.982, 8.339], [7.007, 0.137, 10.938], [1.337, 2.473, 10.067], [12.715, 1.953, 8.881], [5.633, 12.41, 12.761], [6.5, 8.228, 1.458], [4.022, 11.326, 9.036]]}}, "structure_relaxed_by_dft": {"cubic_cell_side_angstrom": 13.786, "positions_angstrom": {"Ga": [[13.585, 0.264, 13.052], [0.84, 10.153, 8.773], [6.957, 8.116, 5.372], [8.101, 6.593, 0.262], [1.91, 11.852, 0.056], [13.141, 10.888, 11.495]], "Se": [[7.215, 6.878, 7.465], [12.463, 8.855, 3.038], [3.1, 2.122, 6.635], [3.08, 11.182, 2.04], [0.556, 12.216, 9.893], [9.546, 11.171, 7.425], [9.456, 1.062, 7.533], [7.414, 2.477, 4.598], [12.72, 3.197, 6.406], [9.103, 1.157, 0.469], [13.586, 5.283, 2.398], [12.743, 2.014, 0.664], [3.439, 4.197, 1.821], [1.25, 5.061, 12.748], [1.365, 7.656, 5.163], [6.937, 4.482, 0.308], [2.828, 12.27, 5.609], [10.008, 9.878, 0.661], [11.746, 0.376, 11.459], [10.99, 10.11, 10.753], [8.844, 12.664, 4.347], [2.194, 0.167, 12.811], [8.892, 8.963, 4.284], [12.243, 7.447, 13.29], [12.883, 9.738, 7.249], [2.112, 7.769, 1.617], [10.108, 3.714, 12.107], [5.243, 7.087, 4.028], [12.343, 13.335, 6.018], [13.283, 11.611, 0.026], [3.138, 9.801, 8.259], [0.708, 8.783, 11.081], [8.795, 7.455, 11.835], [6.012, 13.652, 6.95], [10.102, 4.882, 8.633], [8.84, 4.316, 5.051], [6.173, 10.263, 6.152], [4.518, 0.656, 3.437], [6.481, 2.195, 11.749], [9.719, 6.329, 2.014], [11.539, 6.608, 5.545], [6.824, 3.369, 8.136], [13.512, 6.283, 8.44], [3.083, 1.171, 8.879], [0.821, 0.336, 2.98]], "Si": [[4.165, 0.343, 5.669], [10.972, 1.811, 13.068], [13.307, 7.63, 6.58], [0.403, 7.382, 3.107], [7.418, 1.657, 6.739], [10.573, 8.775, 12.502], [10.07, 13.03, 6.223], [8.294, 4.89, 7.224], [8.311, 10.746, 5.544], [11.094, 7.996, 1.411], [2.746, 12.953, 3.43], [8.229, 2.911, 13.102], [1.708, 5.557, 1.147], [11.906, 5.117, 7.241]], "Te": [[2.749, 4.076, 4.267], [7.181, 10.003, 12.59], [2.757, 9.598, 12.311], [4.375, 6.29, 10.206], [4.958, 5.17, 5.668], [12.977, 12.324, 3.743], [3.58, 4.322, 11.939], [6.316, 9.899, 9.872], [3.087, 5.857, 7.789], [6.891, 13.623, 10.954], [1.259, 2.688, 9.773], [12.629, 2.011, 8.727], [5.543, 12.32, 13.04], [6.046, 8.287, 0.657], [3.835, 11.28, 10.213]]}}, "run_times": ["a learned potential's quench at 0.5 K/ps in LAMMPS, 4 melts to a run, 4 runs (400 atoms): 4,539 to 4,726 s each on 4 vCPUs (AMD EPYC, Intel Xeon).", "a learned potential's quench of 6 small cells in LAMMPS (80 atoms): 264 s on 4 vCPUs (AMD EPYC).", "r²SCAN-D3 relaxation, 6 runs (77 to 82 atoms): 179 to 562 s each on 16 vCPUs (AMD EPYC, Intel Xeon).", "r²SCAN-D3 single point, 6 runs (77 to 82 atoms): 9 to 19 s each on 16 vCPUs (AMD EPYC, Intel Xeon).", "HSE06 single point, 6 runs (77 to 82 atoms): 26 to 47 s each on 16 vCPUs (AMD EPYC, Intel Xeon)."]}